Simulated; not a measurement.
{"formula": "Ti6GeTe2", "space_group": "P-62m", "property": "Bader charges", "method": {"name": "r²SCAN, with Bader's analysis of the density", "program": "our DFT code", "known_error": "In our tests on over 100 crystals, our DFT code's and VASP's mean charges of an element differed by 0.01 e in the median, and by about 0.3 e at most, in perchlorates, where our DFT code's match a calculation with all the electrons."}, "notes": ["A Bader charge is not an oxidation state: in a salt it's usually smaller, and in an alloy it also counts how the atoms share the space.", "Our own script averages the atoms' charges, and gives any maximum of the density on a bond between two like atoms of a non-metal or metalloid to those atoms.", "Electrons between the atoms, as in an electride, count as an atom's unless the density has a maximum there.", "The values leave out spin–orbit coupling.", "The remaining notes are on the crystal's structure and ground state.", "r²SCAN can give a metal moments that are too large, or that the real one lacks, and can choose the wrong order."], "structure": {"cell": {"a": 7.123, "c": 3.681}, "sites": [["Ti", "3f", 0.3832, 0, 0], ["Ti", "3g", 0.7561, 0, 0.5], ["Ge", "1a", 0, 0, 0], ["Te", "2d", "1/3", "2/3", 0.5]], "relaxed_in": "r²SCAN", "starting_structure": "a guess, made by putting other elements into another crystal's structure, and relaxing or resizing it with learned potentials"}, "values": {"mean_charges_e": {"Ti": 0.95, "Ge": -2.21, "Te": -1.74}, "mean_basin_volumes_Å3": {"Ti": 13.0, "Ge": 23.4, "Te": 30.1}}, "ground_state": {"method": "r²SCAN", "program": "our DFT code", "energy_above_hull_meV_per_atom": 52, "magnetic_order": "ferromagnetic"}, "run_times": {"this_property": ["Our DFT code, r²SCAN single point with Bader charges (9 atoms, 686 k-points, spin-polarised): 2.1 min on 4 vCPUs (AMD EPYC)."]}}